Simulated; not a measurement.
{"material": "Pm-3m TlCl(110) on F-43m BeSe(110)", "family": "junctions of semiconductors and insulators", "design": {"substrate": "BeSe", "film": "TlCl", "fit": 1}, "method": "One abrupt interface between two stoichiometric slabs in vacuum, at 0 K, with the film strained to the substrate. Indices are on the axes of each space group's standard setting. Each crystal was relaxed beforehand in r²SCAN+rVV10 in VASP. The learned potential PET-MAD ranked its faces and endings, and with D3 chose the arrangement, and but for magnetic metals and some other magnets set the film's thinning and inner displacements and each slab's far face, which DFT holds as they are. r²SCAN+rVV10 in our DFT code (PAW, 480 eV, dipole correction) relaxed up to 6 Å on each side of the interface, and the same atoms of each slab alone, for up to three pairs of endings. The values are those of the pair with the highest work of separation less the cost of its two cuts, which is the potential's less what the bare slabs gain in DFT. Band edges are those of the unstrained bulk crystals in HSE06, plus any spin–orbit shift, lined up by the atoms' potentials in each slab's middle, and followed to the interface along any field there. The spin–orbit shifts of TlCl are HSE06's own, on that build. They're how far the whole zone's edges move, against the mean potential, when the coupling is turned on. The spin–orbit shifts of BeSe are from r²SCAN in VASP.", "check_against_measurements": {"summary": "The valence offsets were compared with published measurements on 103 pairs, whatever face was measured, and the conduction offsets on 40, many of them derived from measured gaps. They were 0.91 and 0.93 eV off (root mean square). Half of the valence offsets were within 0.38 eV, but 19 missed by over 1 eV, and the worst by 3.9 eV. Sorted afterwards, those with a face that is said to be made neutral by a partly filled plane, or with a warning of a field, did no better than predicting no change, and those with a gap of over 6 eV were about 1.2 eV off. The work and the dipole are unchecked. About a fifth of the library was added after this comparison: most of its magnets, ordered alloys and semimetals, every crystal of over 24 atoms, and those with Pr, Nd or a noble gas.", "properties": {"valence offset": {"bar": "missed, with a mean error in a change of 0.92 eV, against a bar of 0.35 and 1.76 for predicting no change", "least_change_taken_as_resolved": "0.95 eV"}, "conduction offset": {"bar": "missed, with a mean error in a change of 0.70 eV, against a bar of 0.35 and 1.42 for predicting no change", "least_change_taken_as_resolved": "0.95 eV"}}}, "known_limit": "Our DFT code often warns that a k-mesh, which is shifted off Γ, lacks the crystal's symmetry. For 107 bulk crystals with that warning, the HSE06 gaps were within 0.1 eV of VASP's. Its effect on the slabs is untested.", "warnings": ["Nothing tests how far the two crystals would react in time, or whether this interface could be grown. Other faces, endings or oxygen contents can give very different values."], "caution": "Some of these results are doubtful; see the notes after them.", "substrate": {"formula": "BeSe", "space_group": "F-43m", "lattice_lengths_A": [5.156, 5.156, 5.156], "face": "(110)", "cells_in_the_ending": 1, "outer_planes_before_relaxing": "BeSe, BeSe at 1.8 Å", "on_the_relaxed_bare_face": "each element's outermost atom lies at a depth of 0.0 Å for Se and 0.5 Å for Be", "hse06_gap_eV": 3.34, "r2scan_rvv10_gap_without_spin_orbit_coupling_eV": 3.06, "spin_orbit_coupling_included": true, "bare_ionisation_energy_eV": 6.39, "bare_electron_affinity_eV": 3.05}, "film": {"formula": "TlCl", "space_group": "Pm-3m", "lattice_lengths_A": [3.796, 3.796, 3.796], "face": "(110)", "cells_in_the_ending": 1, "outer_planes_before_relaxing": "TlCl, TlCl at 2.7 Å", "on_the_relaxed_bare_face": "each element's outermost atom lies at a depth of 0.0 Å for Tl and 0.0 Å for Cl", "note": "The lattice lengths are the unstrained crystal's, and the bare levels the strained film's.", "hse06_gap_eV": 2.22, "r2scan_rvv10_gap_without_spin_orbit_coupling_eV": 2.37, "spin_orbit_coupling_included": true, "bare_ionisation_energy_eV": 5.95, "bare_electron_affinity_eV": 3.73}, "fit": "1 cell of TlCl(110) on 1 of BeSe(110), with [001] along [1-10], in 18.8 Å² and 34 atoms; the film is strained by −4.0% and −4.0% in the plane and +3.6% along its normal", "values": {"valence_offset_eV": -1.49, "conduction_offset_eV": -2.6, "work_of_separation_J_per_m2": 0.64, "shortest_distance_across_A": 2.11, "interface_dipole_eV": -1.93, "alignment": "staggered (type II), with the lower conduction edge in TlCl and the higher valence edge in BeSe"}, "standard_errors": {}, "definitions": {"valence_offset_eV": "The film's valence edge less the substrate's.", "conduction_offset_eV": "The film's conduction edge less the substrate's.", "work_of_separation_J_per_m2": "The energy to part the interface into two relaxed slabs, with the film still strained.", "shortest_distance_across_A": "The shortest distance between an atom of the substrate and one of the film.", "interface_dipole_eV": "How far joining raises the film's levels against the substrate's, from where a common vacuum level puts them."}, "search": ["the learned potential PET-MAD, with D3's dispersion, relaxed 32 placings, and has a work of separation of 0.66 J/m² for this one", "BeSe ends, before relaxing and in one cell of its face, in BeSe, BeSe at 1.8 Å", "TlCl ends, before relaxing and in one cell of its face, in TlCl, TlCl at 2.7 Å"], "other_endings": [], "bonding": "shortest distance across 2.11 Å (Cl–Be, the film's atom first); contacts within 1.17 times their covalent radii and 0.7 Å of both atoms' shortest: Cl–Be 5.3 per nm² at 2.11 Å, Tl–Se 5.3 per nm² at 2.87 Å", "structure": {"cell_A": [[3.645, 0.0, 0.0], [0.0, 5.156, 0.0], [0.0, 0.0, 50.4]], "symbols": "Be Se Be Se Be Se Be Se Be Se Be Se Be Se Be Se Be Se Be Se Tl Cl Tl Cl Tl Cl Tl Cl Tl Cl Tl Cl Tl Cl", "substrate_atoms": 20, "positions_from_the_learned_potential_A": [[1.82, 2.21, 7.74], [0.0, 1.21, 7.2], [0.0, 0.01, 9.08], [1.82, 3.87, 9.14], [1.82, 2.57, 10.97], [0.0, 1.28, 10.94], [0.0, 0.0, 12.77], [1.82, 3.87, 12.77], [1.82, 2.58, 14.59], [0.0, 1.29, 14.59], [0.0, 0.0, 16.41], [1.82, 3.87, 16.41], [1.82, 2.58, 18.23], [0.0, 1.29, 18.23], [0.0, 5.15, 20.06], [1.82, 3.87, 20.03], [1.82, 2.56, 21.84], [0.0, 1.29, 21.88], [3.65, 5.11, 23.67], [1.82, 3.85, 23.61], [1.83, 2.57, 43.2], [0.01, 5.15, 43.15], [1.84, 5.15, 40.46], [0.02, 2.57, 40.52], [1.84, 2.57, 37.65], [0.02, 5.15, 37.65], [1.84, 5.15, 34.87], [0.02, 2.57, 34.87], [1.84, 2.57, 32.09], [0.02, 5.15, 32.09], [1.82, 0.01, 29.37], [0.0, 2.52, 29.38], [1.82, 3.16, 26.41], [3.64, 0.82, 25.55]], "relaxed_positions_A": [[1.82, 2.21, 7.74], [0.0, 1.21, 7.2], [0.0, 0.01, 9.08], [1.82, 3.87, 9.14], [1.82, 2.57, 10.97], [0.0, 1.28, 10.94], [0.0, 0.0, 12.77], [1.82, 3.87, 12.77], [1.82, 2.58, 14.59], [0.0, 1.29, 14.59], [0.0, 0.0, 16.41], [1.82, 3.87, 16.41], [1.82, 2.58, 18.23], [0.0, 1.29, 18.23], [0.0, 5.16, 20.06], [1.82, 3.87, 20.04], [1.82, 2.57, 21.85], [0.0, 1.3, 21.89], [3.65, 5.12, 23.67], [1.82, 3.86, 23.63], [1.82, 2.57, 43.16], [-0.0, 5.15, 43.11], [1.83, 5.15, 40.42], [0.01, 2.57, 40.47], [1.83, 2.57, 37.61], [0.01, 5.15, 37.61], [1.83, 5.15, 34.83], [0.01, 2.57, 34.83], [1.83, 2.57, 32.05], [0.01, 5.15, 32.05], [1.83, 0.03, 29.29], [0.0, 2.55, 29.39], [1.82, 3.12, 26.41], [3.65, 0.82, 25.6]], "largest_force_eV_per_A": 0.029}, "notes_on_the_results": {"warnings": ["The joined cell has rearranged, moving an atom of Cl in TlCl by 1.2 Å, and another search could end elsewhere.", "The comparison with measurements had no search of the whole zone, and took every spin–orbit shift from r²SCAN, so it doesn't test how the edges of TlCl are found here."]}, "run_times": ["structure search with the learned potential PET-MAD and D3 (34 atoms): 105 s on 16 vCPUs (AMD EPYC).", "r²SCAN+rVV10 potentials and edges of a bulk crystal in our DFT code, 2 runs (2 atoms): 4 to 5 s each on 16 vCPUs (AMD EPYC, Intel Xeon).", "HSE06 band edges of a bulk crystal in our DFT code, 2 runs (2 atoms): 4 to 9 s each on 16 vCPUs (AMD EPYC).", "r²SCAN+rVV10 relaxation of a slab in our DFT code, 3 runs (14 to 34 atoms): 19 to 113 s each on 16 vCPUs (AMD EPYC, Intel Xeon).", "r²SCAN+rVV10 single point of a slab in our DFT code, 3 runs (14 to 34 atoms): 9 to 32 s each on 16 vCPUs (Intel Xeon).", "HSE06 band edges of BeSe, at listed points and over the zone, in our DFT code (2 atoms): 7 s on 16 vCPUs (AMD EPYC).", "HSE06 band edges of TlCl, at listed points and over the zone, in our DFT code (2 atoms): 6 s on 16 vCPUs (AMD EPYC).", "HSE06 band edges of TlCl over the zone, without and with spin–orbit coupling, each started from r²SCAN, in our DFT code (2 atoms): 19 s on 16 vCPUs (Intel Xeon)."]}